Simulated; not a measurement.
{"formula": "Fr2TaOCl5", "space_group": "I4mm", "property": "Bader charges", "method": {"name": "r²SCAN+rVV10, with Bader's analysis of the density", "program": "our DFT code", "known_error": "In our tests on over 100 crystals, our DFT code's and VASP's mean charges of an element differed by 0.01 e in the median, and by about 0.3 e at most, in perchlorates, where our DFT code's match a calculation with all the electrons."}, "notes": ["Sites are numbered by element in the order of the structure's list, and are given only where an element's atoms differ by 0.05 e or more.", "A Bader charge is not an oxidation state: in a salt it's usually smaller, and in an alloy it also counts how the atoms share the space.", "Our own script averages the atoms' charges, and gives any maximum of the density on a bond between two like atoms of a non-metal or metalloid to those atoms.", "The values leave out spin–orbit coupling.", "The remaining notes are on the crystal's structure and ground state.", "Nearly all the compounds of Fr from which the hull is built are copies of like elements' compounds, so a missing competing phase is likelier than usual.", "The gap of a halide in r²SCAN+rVV10 is typically 25 to 35% too narrow, by our tests."], "values": {"mean_charges_e": {"Fr": 0.9, "Ta": 2.65, "O": -1.01, "Cl": -0.69}, "charges_of_unlike_sites_e": {"Cl1": -0.78, "Cl2": -0.66}, "mean_basin_volumes_Å3": {"Fr": 40.5, "Ta": 10.8, "O": 20.3, "Cl": 30.9}}, "structure": {"cell": {"a": 7.059, "c": 10.868}, "sites": [["Fr", "4b", 0, 0.5, 0], ["Ta", "2a", 0, 0, 0.2298], ["O", "2a", 0, 0, 0.0697], ["Cl", "2a", 0, 0, 0.4729], ["Cl", "8c", 0.2403, 0.2403, 0.2504]], "relaxed_in": "r²SCAN+rVV10", "starting_structure": "a guess, made by putting other elements into another crystal's structure, with its cell estimated from like compounds, by learned potentials and a fit to DFT's volumes"}, "ground_state": {"method": "r²SCAN+rVV10", "program": "our DFT code", "energy_above_hull_meV_per_atom": 0, "magnetic_order": "none"}, "run_times": {"this_property": ["Our DFT code, r²SCAN+rVV10 single point with Bader charges (9 atoms, 144 k-points): 59 s on 4 vCPUs (Intel Xeon)."]}}